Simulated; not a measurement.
{"series": "Adsorption of ethyl compounds, EtX, on fluorinated bixbyite Y₂O₃(111), with 3.1 bridging F per nm²", "what_changes": "the head group X", "about": "These values are gathered from the members' own records, and the series may have further members that aren't given here. A pair of members is compared in the methods that have both. The methods disagree on it if two put it in opposite orders, each by more than any stated margin, and it's otherwise too close to tell if one is within that margin. Signs are counted likewise. A percentage is null where the mean size is within the margin. Agreement between methods doesn't show that they're right.", "quantities": [{"quantity": "adsorption energy, in eV", "methods_and_checks": ["Plane-wave PAW DFT, with one adsorbate in a periodic slab's cell. A learned potential proposed the poses, r²SCAN+rVV10 relaxed the best, and the other functionals took its lowest structure, which they relaxed again on metals and left as it was elsewhere, so another form may be lower in them. Each value is for the lowest structure found in which the adsorbate stays whole, counted from the clean slab and the free adsorbate, and is negative for binding. A member that reacted in every start, or in effect in its lowest structure, is missing. Reactions weren't searched for and no barrier was calculated, so a member with no remark on a lower product may be only metastable too. Members can also differ in their cell, as each one's coverage shows, and unlike surfaces in their slab's thickness and in how fully they're ended."], "members": [{"member": "C2H6", "note": "0.5 per nm²; C partly bonded to the surface's Y at 3.13 Å; its class is unchecked against measurements", "r²SCAN+rVV10": -0.47, "rev-vdW-DF2": -0.37, "RPBE-D3": -0.43, "HSE06-D3": -0.53, "ωB97M-V": -0.47}, {"member": "EtOH", "note": "0.5 per nm²; O bonded to the surface's Y at 2.41 Å, hydrogen-bonded; its class is unchecked against measurements", "r²SCAN+rVV10": -1.26, "rev-vdW-DF2": -1.17, "RPBE-D3": -1.14, "HSE06-D3": -1.35, "ωB97M-V": -1.26}, {"member": "EtSH", "note": "0.5 per nm²; S bonded to the surface's Y at 3.05 Å; the search also met a lower product of a reaction, at -1.91 eV in r²SCAN+rVV10; its class is unchecked against measurements", "r²SCAN+rVV10": -1.01, "rev-vdW-DF2": -0.9, "RPBE-D3": -0.83, "HSE06-D3": -1.16, "ωB97M-V": -1.01}], "agreement": {"margin": 0.05, "all methods": {"on_each_member's_sign": {"agree": 3, "disagree": 0}, "on_each_pair's_order": {"agree": 3, "disagree": 0}}, "rev-vdW-DF2 against r²SCAN+rVV10": {"on_each_member's_sign": {"agree": 3, "disagree": 0}, "on_each_pair's_order": {"agree": 3, "disagree": 0}, "mean_difference": 0.1, "mean_absolute_difference_as_percent_of_the_mean_size": 10.9, "mean_absolute_difference_in_changes_between_members_as_percent_of_their_mean_size": 2.5}, "RPBE-D3 against r²SCAN+rVV10": {"on_each_member's_sign": {"agree": 3, "disagree": 0}, "on_each_pair's_order": {"agree": 3, "disagree": 0}, "mean_difference": 0.113, "mean_absolute_difference_as_percent_of_the_mean_size": 12.4, "mean_absolute_difference_in_changes_between_members_as_percent_of_their_mean_size": 17.7}, "HSE06-D3 against r²SCAN+rVV10": {"on_each_member's_sign": {"agree": 3, "disagree": 0}, "on_each_pair's_order": {"agree": 3, "disagree": 0}, "mean_difference": -0.1, "mean_absolute_difference_as_percent_of_the_mean_size": 10.9, "mean_absolute_difference_in_changes_between_members_as_percent_of_their_mean_size": 11.4}, "ωB97M-V against r²SCAN+rVV10": {"on_each_member's_sign": {"agree": 3, "disagree": 0}, "on_each_pair's_order": {"agree": 3, "disagree": 0}, "mean_difference": 0.0, "mean_absolute_difference_as_percent_of_the_mean_size": 0.0, "mean_absolute_difference_in_changes_between_members_as_percent_of_their_mean_size": 0.0}}}]}